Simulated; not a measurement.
{"formula": "Y2WO4(TeO3)2", "space_group": "C2/c", "property": "effective masses", "method": {"name": "r²SCAN without spin–orbit coupling or phonons, as the bare bands' conductivity masses, averaged over each edge's carriers at 300 K", "program": "The DFT code and BoltzTraP2 26.3.1"}, "notes": ["A carrier's mass is the harmonic mean over directions.", "The distance to the next band is the least at one k-point, among the states within 0.1 eV of the edge.", "Spin–orbit coupling on its heavy atoms can change the masses markedly.", "Coordinates of k are in the reciprocal axes of the conventional cell.", "The remaining notes are on the crystal's structure and ground state.", "In a wide-gap oxide of Ti, V, Nb, Ta, Mo or W, the gap in r²SCAN is typically 0 to 15% below the measured edge of absorption, by our tests."], "caution": "Some of these results are doubtful; see the notes after them.", "values": {"electron_mass_mₑ": 8.0, "electron_masses_by_direction_mₑ": {"at 6° from the normal to the ab plane": 4.6, "along b": 11, "at 6° from a": 14}, "electron_density_of_states_mass_mₑ": 9.9, "effective_density_of_conduction_states_at_300_K_per_cm3": 7.8e+20, "conduction_bottom_at": "near k = (0, 0.12, 0)", "distance_to_the_next_conduction_band_eV": 0.0, "hole_mass_mₑ": 2.2, "hole_masses_by_direction_mₑ": {"at 13° from [101]": 0.89, "along b": 6.4, "at 17° from [10−1]": 9.3}, "hole_density_of_states_mass_mₑ": 4.3, "effective_density_of_valence_states_at_300_K_per_cm3": 2.2e+20, "valence_top_at": "zone-boundary point k = (1, 0, 0)", "distance_to_the_next_valence_band_eV": 0.03}, "structure": {"cell": {"a": 12.526, "b": 5.43, "c": 11.728, "beta": 90.89}, "sites": [["Y", "8f", 0.0948, 0.2386, 0.4462], ["W", "4e", 0, 0.7068, 0.25], ["Te", "8f", 0.1947, 0.2502, 0.1438], ["O", "8f", 0.0127, 0.4084, 0.6031], ["O", "8f", 0.0793, 0.1098, 0.0608], ["O", "8f", 0.1056, 0.0788, 0.7834], ["O", "8f", 0.1248, 0.4099, 0.2664], ["O", "8f", 0.2226, 0.4682, 0.5497]], "relaxed_in": "r²SCAN", "starting_structure": "a guess, made by putting other elements into another crystal's structure, and relaxing or resizing it with learned potentials"}, "ground_state": {"method": "r²SCAN", "program": "dft", "energy_above_hull_meV_per_atom": 0, "magnetic_order": "none"}, "notes_on_the_results": {"notes": ["The conduction band comes within 0.02 eV of its bottom at the zone-boundary point k = (1, 0, 0) too."], "on_the_method": {"known_error": "We have no test on bands as narrow as its electrons', whose masses depend strongly on the functional, and whose real carriers often hop as small polarons, while in our tests the holes' masses of nine semiconductors were 13% off HSE06's."}}, "run_times": {"this_property": ["r²SCAN single point with band energies, 6 runs (30 atoms, 24 k-points): from 13 s (bands at 42 k-points) to 66 s (bands at 320 k-points) on 16 vCPUs (AMD EPYC), summing to 4.3 min.", "r²SCAN single point with band energies (30 atoms, 24 k-points, bands at 2 k-points): 20 s on 4 vCPUs (AMD EPYC).", "BoltzTraP2, band interpolation and Boltzmann transport (30 atoms, 8 bands, 760 irreducible k-points): 26 s on 4 vCPUs (AMD EPYC).", "Together these used 71 vCPU-minutes."]}}